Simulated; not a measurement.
{"property": "nucleation of a metal on a surface: a small cluster, flat against heaped", "metal": "Cu", "atoms": 6, "substrate": "Ru(0001)", "series": ["Cu clusters on Ru(0001), by the number of atoms", "Clusters of 6 atoms on Ru(0001), by the metal", "Clusters of 6 Cu atoms, by the substrate"], "slab": "The slab was cut from the bulk crystal, and its lowest 32 atoms are held. Its cell has 64 atoms.", "method": "Plane-wave PAW DFT, with a dipole correction, a 3×3 k-mesh and 0.15 eV of Gaussian smearing, from which the energies are extrapolated to none. r²SCAN+rVV10 (cutoff 450 eV) chose the structures. RPBE (420 eV) and PBEsol (420 eV) relaxed those again wherever they give a value, with no wider search. Each of these has its own lattice constant, with r²SCAN+rVV10's c/a. In the DFT code each final energy had a search for lower electronic states with collinear spins, which doesn't try every magnetic order. There is no spin–orbit, zero-point or thermal term, and no vibrations were calculated. The free atom is in each method's lowest state, which needn't be the real atom's.", "search": "The learned potentials PET-MAD-S v1.6.0 and PET-OMat-S v1.0.0 (with D3) relaxed 200 random, grown and altered starts, and any that split or came within 4.3 Å of its periodic image was dropped. r²SCAN+rVV10 at 450 eV on a 2×2 k-mesh shifted off Γ began to relax 21 of their low structures, and went on with 7, of which 3 had the full settings. A potential also chose some of the relaxations' steps, but every structure here ends on DFT's own forces (at most 0.06 eV/Å, or 0.08 in the other relaxed methods).", "definitions": "A cluster is heaped if an atom sits on top of others, or stands over 1.2 Å above one and clearly further from the slab, so an upright one counts. Any other is called flat, and can be tilted, puckered or even three-dimensional. Either may be a saddle. One under which a bond of the slab has parted counts apart, as reacted. Reactions, alloying and defects weren't searched for. But for their difference, the energies are of the lower of flat and heaped, and a positive binding is a gain.", "known_errors": "This method missed our own marks against measurements. In r²SCAN+rVV10, dimers' binding on metals had a median error of 47% (0.09 eV; always guessing the measured median gives 34%), too strong in 6 of 14, with the right sign in 10 of 11 changes over 0.1 eV. Lone atoms' binding, nearly all on metals, had a median error of 26% (0.53 eV; always guessing the measured median gives 15%), too strong in 21 of 26, with the right sign in 48 of 62 changes over 0.1 eV. Whether the flat cluster of six is the lower gave the observed wetting in 50 of 59 pairs, and wrongly said 'wets' in 9 and 'does not wet' in 0, while guessing that metals alone are wetted gets 50. No nitride, silica or passivated face was among these. A search of twice the effort from another seed, on 25 random pairs of this sort, ended over 0.1 eV lower for 8 of 129 structures and as much higher for 1 (by at most 1.2 eV, or 11% of that one's binding against free atoms). It found 6 forms that the first hadn't, and missed 3. With a denser mesh (and a metal one layer thicker) or a wider sheet, the binding per atom of 12 clusters of four against free atoms moved by at most 0.09 eV (2%). Heaped less flat moved by at most 0.11 eV (10% of its mean size), but for one case whose new search missed the lowest heap, by 2.0 eV.", "doubts": ["Some of these results are doubtful; see the notes after them."], "energies_eV": {"heaped less flat, for the whole cluster (positive if flat is lower)": {"r²SCAN+rVV10": 1.06, "RPBE": 0.8, "PBEsol": 1.03}, "binding per atom, against lone adatoms": {"r²SCAN+rVV10": 0.33, "RPBE": 0.22, "PBEsol": 0.32}, "binding of the last atom, against a lone adatom": {"r²SCAN+rVV10": 0.49, "RPBE": 0.34, "PBEsol": 0.47}, "energy per atom over the bulk metal": {"r²SCAN+rVV10": 0.16, "RPBE": 0.03, "PBEsol": 0.13}, "binding per atom, against free atoms": {"r²SCAN+rVV10": 3.97, "RPBE": 3.01, "PBEsol": 3.94}, "binding against two clusters, of 4 and 2 atoms": {"r²SCAN+rVV10": 0.77, "RPBE": 0.53, "PBEsol": 0.73}, "binding against two clusters, of 3 and 3 atoms": {"r²SCAN+rVV10": 0.7, "RPBE": 0.48, "PBEsol": 0.67}}, "agreement_on_the_sign": {"heaped less flat, for the whole cluster (positive if flat is lower)": "all 3 methods agree", "binding per atom, against lone adatoms": "all 3 methods agree"}, "structures_in_r²SCAN+rVV10": {"surface_cell_ang": [[10.79, 0.0], [5.39, 9.34]], "flat": {"shape": "planar", "raised_atoms": 0, "distances_between_neighbours_ang": [2.52, 2.52, 2.52, 2.53, 2.53, 2.53, 2.53, 2.53, 2.53], "each_atom's_nearest_in_the_slab_ang": ["Ru 2.54, Ru 2.60, Ru 2.60", "Ru 2.54, Ru 2.60, Ru 2.60", "Ru 2.49, Ru 2.49, Ru 2.65", "Ru 2.49, Ru 2.49, Ru 2.65", "Ru 2.54, Ru 2.60, Ru 2.60", "Ru 2.49, Ru 2.49, Ru 2.65"], "heights_over_the_clean_slab's_highest_atom_but_H_ang": [2.03, 2.03, 1.99, 1.99, 2.03, 1.99], "largest_move_of_a_slab_atom_but_H_ang": 0.05, "bader_charge_e": 0.14, "atoms'_Hirshfeld_moments_muB": [0.0, 0.0, 0.0, 0.0, 0.0, 0.0], "moment_of_the_cell_muB": 0.0, "work_function_eV": 4.35, "binding_within_the_cluster_lifted_off_and_frozen_eV": 11.54, "binding_of_that_frozen_cluster_to_the_slab_eV": 12.29, "distance_to_its_periodic_image_ang": 5.7, "atoms_from_its_middle_ang": ["Cu -1.26 0.73 0.02", "Cu 0.00 -1.45 0.02", "Cu 2.53 -1.46 -0.02", "Cu -2.52 -1.46 -0.02", "Cu 1.26 0.73 0.02", "Cu 0.00 2.92 -0.02"], "nearest_slab_atoms_ang": ["Ru -1.39 2.35 -2.01", "Ru -2.73 0.03 -2.01", "Ru 1.34 -2.38 -2.01", "Ru 2.73 0.03 -2.01", "Ru -1.34 -2.38 -2.01", "Ru 1.39 2.35 -2.01", "Ru 0.00 0.00 -2.07", "Ru -4.07 -2.35 -1.98", "Ru 0.00 4.70 -1.99", "Ru 4.07 -2.35 -1.98"]}, "heaped": {"shape": "three-dimensional", "raised_atoms": 1, "distances_between_neighbours_ang": [2.32, 2.38, 2.39, 2.49, 2.49, 2.51, 2.51, 2.52, 2.56, 2.57], "each_atom's_nearest_in_the_slab_ang": ["Ru 2.50, Ru 2.53, Ru 2.66", "Ru 2.50, Ru 2.53, Ru 2.66", "Ru 2.55, Ru 2.59, Ru 2.64", "Ru 3.95", "Ru 2.55, Ru 2.58, Ru 2.63", "Ru 2.56, Ru 2.56, Ru 2.62"], "heights_over_the_clean_slab's_highest_atom_but_H_ang": [2.02, 2.02, 2.05, 3.88, 2.05, 2.02], "largest_move_of_a_slab_atom_but_H_ang": 0.06, "bader_charge_e": 0.16, "atoms'_Hirshfeld_moments_muB": [0.0, 0.0, 0.0, 0.0, 0.0, 0.0], "moment_of_the_cell_muB": 0.0, "work_function_eV": 4.35, "binding_within_the_cluster_lifted_off_and_frozen_eV": 11.25, "binding_of_that_frozen_cluster_to_the_slab_eV": 11.52, "distance_to_its_periodic_image_ang": 5.8, "atoms_from_its_middle_ang": ["Cu 2.51 -0.92 -0.32", "Cu -2.52 -0.92 -0.32", "Cu -1.26 1.23 -0.29", "Cu 0.01 0.38 1.54", "Cu 1.26 1.24 -0.30", "Cu 0.00 -1.00 -0.32"], "nearest_slab_atoms_ang": ["Ru -1.34 -1.81 -2.34", "Ru 1.34 -1.81 -2.34", "Ru -2.72 0.60 -2.33", "Ru 2.72 0.60 -2.33", "Ru 0.00 0.58 -2.40", "Ru 1.35 2.92 -2.32", "Ru -1.35 2.92 -2.32", "Ru -4.06 -1.77 -2.31", "Ru 4.06 -1.77 -2.31"]}}, "lone_adatom": {"binding_against_the_free_atom_eV": {"r²SCAN+rVV10": 3.64, "RPBE": 2.79, "PBEsol": 3.62}, "in_r²SCAN+rVV10": {"each_atom's_nearest_in_the_slab_ang": ["Ru 2.50, Ru 2.50, Ru 2.50"], "heights_over_the_clean_slab's_highest_atom_but_H_ang": [1.93], "largest_move_of_a_slab_atom_but_H_ang": 0.04, "bader_charge_e": 0.07, "atoms'_Hirshfeld_moments_muB": [0.0], "moment_of_the_cell_muB": 0.0, "work_function_eV": 4.82}}, "free_atom's_unpaired_electrons": {"r²SCAN+rVV10": 1.0, "RPBE": 1.0, "PBEsol": 1.0}, "bulk_metal_cohesive_energy_eV": {"r²SCAN+rVV10": 4.14, "RPBE": 3.04, "PBEsol": 4.08}, "clean_slab_in_r²SCAN+rVV10": {"work_function_eV": 5.15}, "other_runs": "Those of the lone adatom, the clean slab and the other references are in this pair's record of two atoms, and each smaller cluster's in its own.", "notes_on_the_results": {"doubts": ["The program questioned the state or energy of the lone adatom in r²SCAN+rVV10 (unconfirmed_nonmagnetic_state)."]}, "run_times": ["search for a cluster's structures on the learned potential PET-MAD-S v1.6.0 (70 atoms): 531 s on 8 vCPUs (AMD EPYC).", "search for a cluster's structures on the learned potential PET-OMat-S v1.0.0 (70 atoms): 189 s on 8 vCPUs (AMD EPYC).", "r²SCAN+rVV10 points of a first look at a cluster (first steps chosen on PET-MAD-S v1.6.0, corrected to them), in the DFT code, 12 runs (70 atoms): 63 to 93 s each on 8 vCPUs (AMD EPYC).", "r²SCAN+rVV10 points of a first look at a cluster (first steps chosen on PET-OMat-S v1.0.0, corrected to them), in the DFT code, 9 runs (70 atoms): 62 to 77 s each on 8 vCPUs (AMD EPYC).", "r²SCAN+rVV10 points that relax a cluster, with the search for lower states (first steps chosen on PET-MAD-S v1.6.0, corrected to them), in the DFT code, 2 runs (70 atoms): 796 to 1,365 s each on 16 vCPUs (AMD EPYC).", "r²SCAN+rVV10 points that relax a cluster, with the search for lower states (first steps chosen on PET-OMat-S v1.0.0, corrected to them), in the DFT code (70 atoms): 898 s on 16 vCPUs (AMD EPYC).", "RPBE points that relax a cluster, with the search for lower states (first steps chosen on PET-MAD-S v1.6.0, corrected to them), in the DFT code (70 atoms): 199 s on 16 vCPUs (AMD EPYC).", "PBEsol points that relax a cluster, with the search for lower states (first steps chosen on PET-MAD-S v1.6.0, corrected to them), in the DFT code (70 atoms): 240 s on 16 vCPUs (AMD EPYC).", "r²SCAN+rVV10 single points of a cluster lifted off its slab, with the search for lower states, in the DFT code, 2 runs (6 atoms): 56 to 59 s each on 8 vCPUs (AMD EPYC).", "RPBE points that relax a cluster, with the search for lower states (first steps chosen on PET-OMat-S v1.0.0, corrected to them), in the DFT code (70 atoms): 279 s on 16 vCPUs (AMD EPYC).", "PBEsol points that relax a cluster, with the search for lower states (first steps chosen on PET-OMat-S v1.0.0, corrected to them), in the DFT code (70 atoms): 194 s on 16 vCPUs (AMD EPYC)."]}